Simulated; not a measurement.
{"capacitor": "A film of polar (Pca2₁) Hf₀.₅Zr₀.₅O₂ (001), 8 cation planes thick, at the polar bulk's lattice, between Mo(110) electrodes, polarised upwards, with one O vacancy between cation planes 3 and 4, on a site that is fourfold in the bulk", "model": "It's a periodic stack at 0 K, which starts as one domain with abrupt, coherent interfaces, though the search may move their outermost anions. One slab of the electrode joins the film's top to the next image's bottom, which shorts the capacitor. The cell's area is 79.2 Å², each plane has 6 of the film's cations, and the electrodes are strained onto it. The alloy is one ordered arrangement, with the same composition in every layer, so its gap can differ from a random alloy's. Unless a change is named, the film starts stoichiometric, with each face ending in half of a plane of O, one for each outermost cation. Polarisation is counted from the cubic fluorite's, with every O kept between its two planes of cations.", "method": "Plane-wave PAW DFT in VASP 6.6.1 at 520 eV, with 2 irreducible k-points, Gaussian smearing of 0.15 eV and no spin. For each face the learned potential PET-MAD proposed structures, from a basin-hopping search of the registry and the outermost atoms' places, at one orientation of the electrode. Where it found several low ones, they were ranked by three DFT steps each, in a film of 6 cation planes whose middle was held as in the bulk. The whole stack's atoms and its third cell vector were then relaxed in r²SCAN+rVV10, with PET-MAD proposing the steps. Every other method is a single point on that structure. In that relaxed stack PET-MAD tried 6 anions to take. After three DFT steps its best starts had 0.48 eV, 0.00 eV and 0.06 eV (from the unrelaxed site) over the one that was relaxed in r²SCAN+rVV10, as a neutral cell. The defect repeats every 79 Å² (1.3×10¹⁴ cm⁻²), with its nearest image 5.2 Å away. A defect can trade electrons with the electrodes, and a charged one is then a sheet of charge, which can cost more than a dilute one would. The O goes to O₂ at 0 K, with no zero-point energy or correction of the molecule's binding. Where atoms took each other's sites, the defect is given where it ended. The emptied site is carried with the cation planes beside it. The bands' shifts are those of the electrostatic potential at the cations. A barrier is the distance from the Fermi level to the film's band edge, extrapolated to its outermost cations along the straight line of the electrostatic potential at its middle's atoms, whose slope is the field. In a polar (001) fluorite that line is fitted with a tail from each face, which falls to 31% a plane, so its field is the one that the middle would have without the faces' distortions. r²SCAN+rVV10's edges are those of a crystal that repeats the film's middle, on a Γ-centred mesh and without spin–orbit coupling. A layer's offset is null where it lacks a fifth or more of the bulk's anions.", "known_errors": "These energies have no measured values to be checked against. Faces of nearly the same energy can have very different barriers, and the search can miss a lower one. Between HfO₂, Hf₀.₅Zr₀.₅O₂ and ZrO₂ on one electrode, beyond the usual shift between those films, 30% of the barriers differed by over 0.25 eV (14% of their mean), and the worst by 2.5 eV, which can reverse the change on switching. So such a difference may come from the face that was found, and not from the film or electrode.", "numerical_checks": "The relaxation took 7 DFT points, and left a largest force of 0.027 eV/Å. A single point with spin ended with no moment over 0.05 µB.", "the_film's_bulk": {"lattice": "stress-free", "atoms_in_its_cell": 12, "that_cell's_r²SCAN+rVV10_edges_A": [5.245, 5.035, 5.057], "angles_deg": [90.0, 90.0, 90.0], "gaps_eV": {"r²SCAN+rVV10": 4.59, "PBEsol": 4.03, "LDA": 3.97, "RPBE": 4.14, "TASK": 5.33, "HSE06": 5.75}, "the_polar_phase's_r²SCAN+rVV10_polarisation_across_the_film_uC_per_cm2": 54.7, "its_PBEsol_optical_permittivity": 5.22}, "the_electrodes": {"crystal": "bcc Mo", "face": "Mo(110)", "r²SCAN+rVV10_bulk_a_b_c_A": [3.14, 3.14, 3.14], "principal_strains_to_fit_the_film_percent": [2.6, 0.7], "atomic_planes": 5, "atoms_in_its_first_plane": {"Mo": 11}}, "energy_to_make_it_eV": {"r²SCAN+rVV10": 6.57, "PBEsol": 6.07, "LDA": 6.53, "RPBE": 5.59, "the_methods_agree_in_sign": "yes", "PBEsol_on_a_finer_k-mesh": 6.06}, "without_the_defect": {"outcome": "It stays polar, with 98% of the bulk's polarisation across its middle.", "r²SCAN+rVV10_barriers_at_the_bottom_and_top_eV": {"for_electrons": [1.57, 1.49], "for_holes": [3.03, 3.11]}, "r²SCAN+rVV10_upward_field_MV_per_cm": -0.4}, "r²SCAN+rVV10_surroundings": {"the_emptied_site": {"height_above_the_bottom_cation_plane_A": 6.3, "its_nearest_atoms_before_A": "Zr 2.13; Zr 2.14; Hf 2.22; Hf 2.23; O 2.53; O 2.54; O 2.55; O 2.63", "and_after_A": "Zr 2.10; Zr 2.12; Hf 2.22; Hf 2.28; O 2.44; O 2.46; O 2.50; O 2.57"}, "electrons_that_the_electrode's_own_atoms_gain_at_the_bottom_and_top_by_Bader": [-0.01, 0.01], "cation_planes_from_the_bottom": {"height_A": [0.0, 2.5, 5.03, 7.55, 10.08, 12.6, 15.12, 17.61], "cations'_offset_above_their_layer's_anions_A": [null, 0.27, 0.28, 0.29, 0.29, 0.29, 0.29, null], "that_offset_in_the_bulk_A": [0.29, 0.29, 0.29, 0.29, 0.29, 0.29, 0.29, 0.29], "states_at_the_Fermi_level_per_eV_and_cation": [0.096, 0.0058, 0.0026, 0.002, 0.00012, 0.00068, 0.0085, 0.17], "cations'_mean_Bader_charge_e": [2.45, 2.67, 2.54, 2.59, 2.67, 2.67, 2.66, 2.27], "that_offset_without_the_defect_A": [null, 0.27, 0.28, 0.28, 0.29, 0.29, 0.28, null], "the_defect's_shift_of_the_bands_against_the_Fermi_level_eV": [0.01, 0.02, 0.11, 0.12, 0.02, 0.02, 0.01, 0.01]}}, "r²SCAN+rVV10_structure": {"formula": "O95Hf24Zr24Mo55", "cell_A": [[5.245, 0.0, 0.0], [0.005, 15.105, 0.0], [1.47, 2.611, 31.625]], "only_these_atoms_are_printed": "those within 4.5 Å of the defect", "the_emptied_site_x_y_z_A": [1.41, 9.02, 6.3], "atoms_x_y_z_A": "Zr 2.80 10.04 2.50; Hf 0.19 7.69 2.55; O 1.93 11.73 3.22; O 4.57 11.02 3.22; O 1.92 6.69 3.25; O 3.87 8.66 3.74; O 1.25 9.05 3.85; Hf 5.06 10.02 5.01; Zr 2.47 12.69 5.04; Zr 2.51 7.67 5.09; O 3.28 10.95 5.70; O 0.71 6.69 5.72; O 3.36 5.93 5.73; O 0.72 11.64 5.80; O 4.10 8.66 6.29; Hf 0.20 7.63 7.53; Zr 2.82 4.95 7.55; Zr 2.78 9.98 7.55; Hf 0.19 12.69 7.58; O 1.96 6.66 8.24; O 4.59 5.93 8.25; O 1.94 11.71 8.28; O 4.56 11.00 8.28; O 1.23 9.04 8.73; O 3.87 8.62 8.82; Hf 5.10 9.98 10.05; Zr 2.48 7.62 10.07"}, "run_times": ["r²SCAN+rVV10 relaxation of the film's bulk crystal in VASP (12 atoms): 974 s on 32 vCPUs (AMD EPYC).", "r²SCAN+rVV10, PBEsol, LDA, RPBE, TASK band edges of the film's bulk crystal in VASP (12 atoms): 110 s on 32 vCPUs (AMD EPYC).", "HSE06 band edges of the film's bulk crystal in VASP (12 atoms): 2,856 s on 32 vCPUs (AMD EPYC).", "r²SCAN+rVV10 Berry phases and PBEsol optical permittivity of the film's bulk crystal in VASP (12 atoms): 1,084 s on 32 vCPUs (AMD EPYC).", "r²SCAN+rVV10 relaxation of an electrode's bulk crystal in VASP (2 atoms): 164 s on 16 vCPUs (AMD EPYC).", "r²SCAN+rVV10 relaxation and single points of a molecule in VASP (2 atoms): 313 s on 16 vCPUs (AMD EPYC).", "search for an interface's structure with the learned potential PET-MAD, 2 runs (127 atoms): 973 to 1,125 s each on 32 vCPUs (AMD EPYC).", "first relaxation of a capacitor with the learned potential PET-MAD, 8 runs (163 to 199 atoms): 22 to 30 s each on 8 vCPUs (AMD EPYC).", "r²SCAN+rVV10 relaxation of a capacitor in VASP, with steps from PET-MAD, 12 runs (163 to 199 atoms): 1,521 to 5,478 s each on 32 vCPUs (AMD EPYC, Intel Xeon).", "search for a defect's site with the learned potential PET-MAD (199 atoms): 106 s on 32 vCPUs (AMD EPYC).", "r²SCAN+rVV10 single point of a capacitor in VASP, with Bader charges by critic2, 2 runs (198 to 199 atoms): 1,303 to 2,092 s each on 32 vCPUs (AMD EPYC, Intel Xeon).", "PBEsol, LDA, RPBE single points of a capacitor in VASP, 2 runs (198 to 199 atoms): 1,886 to 2,089 s each on 32 vCPUs (AMD EPYC, Intel Xeon).", "PBEsol single point of a capacitor in VASP, 2 runs (198 to 199 atoms): 1,332 to 1,845 s each on 32 vCPUs (AMD EPYC).", "r²SCAN+rVV10 single point of a capacitor with spin in VASP, 2 runs (198 to 199 atoms): 3,383 to 4,545 s each on 32 vCPUs (AMD EPYC).", "TASK single point of a capacitor in VASP (199 atoms): 3,344 s on 32 vCPUs (AMD EPYC).", "r²SCAN+rVV10 band edges and Berry phase of a crystal that repeats the film's middle in VASP (12 atoms): 83 s on 32 vCPUs (AMD EPYC)."]}